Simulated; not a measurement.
{"formula": "Fr5AgCl4", "space_group": "I4/mmm", "property": "orbital make-up of the electronic states", "method": {"name": "r²SCAN+rVV10, with Löwdin's projections of the states", "program": "our DFT code", "known_error": "In our tests on 61 crystals, our DFT code and VASP agreed within 0.05 eV on a centre and 1 point on a share nine times in ten, but another choice of orbitals often changes a share by 10 to 60% of itself, and typically moves a centre by 0.1 eV, or by 0.3 for an early metal's d and 0.7 for a metal's p."}, "notes": ["Our DFT code projects the states on free atoms' orbitals, made orthogonal by Löwdin's method, and our own script averages over energy, so counts and shares are approximate.", "A shell's centre is the mean energy of the middle 80% of its filled states, over all its element's atoms, and its marks are the means around their 10% and 90% points. Its count includes its share of the bonds, so a formally empty shell has one too.", "Energies are from the valence-band top, and states are counted down to −12 eV, or −17 for Cl 3p. A shell may have gaps between its marks, so its centre is a mean and needn't be a level. Weight in a distant band can pull a mark far out, and the centre too.", "The shares of the highest filled and the lowest empty state are means over any states that are degenerate with them. Those within 0.3 eV can differ, since a flatter band nearby can outweigh that state.", "The values leave out spin–orbit coupling.", "The remaining notes are on the crystal's structure and ground state.", "Nearly all the compounds of Fr from which the hull is built are copies of like elements' compounds, so a missing competing phase is likelier than usual.", "r²SCAN+rVV10 puts Cu's and Ag's filled d levels too high, so such a compound's gap is typically 1 to 2 eV too narrow, and can close."], "caution": "Some of these results are doubtful; see the notes after them.", "values": {"filled_shells": {"Ag 4d": {"electrons_per_atom": 10.0, "centre_eV": -3.55, "lower_mark_eV": -3.6, "upper_mark_eV": -3.4}, "Cl 3p": {"electrons_per_atom": 5.8, "centre_eV": -3.4, "lower_mark_eV": -3.9, "upper_mark_eV": -3.1}}, "shares_within_0.3_eV_of_the_valence_band_top_percent": {"Cl 3p": 1, "the rest": 99}, "shares_within_0.3_eV_of_the_conduction_band_bottom_percent": {"Cl 3p": 2, "the rest": 98}, "shares_of_the_highest_filled_state_percent": {"Cl 3p": 1, "the rest": 99}, "shares_of_the_lowest_empty_state_percent": {"Cl 3p": 2, "the rest": 98}}, "structure": {"cell": {"a": 5.045, "c": 35.731}, "sites": [["Fr", "2a", 0, 0, 0], ["Fr", "4e", 0, 0, 0.2], ["Fr", "4e", 0, 0, 0.3968], ["Ag", "2b", 0, 0, 0.5], ["Cl", "4e", 0, 0, 0.1006], ["Cl", "4e", 0, 0, 0.2985]], "relaxed_in": "r²SCAN+rVV10", "starting_structure": "a guess, made by putting other elements into another crystal's structure, with its cell estimated from like compounds, by learned potentials and a fit to DFT's volumes"}, "ground_state": {"method": "r²SCAN+rVV10", "program": "our DFT code", "energy_above_hull_meV_per_atom": 102, "magnetic_order": "none"}, "notes_on_the_results": {"notes": ["The rest of the states lies in shells that aren't named, such as most elements' outer s, or in no orbital, as between the atoms. At the valence-band top and conduction-band bottom it is so large that the named shells are a poor description. Most metals' empty p shells aren't projected on, so their neighbours' counts and shares take in part of that weight."]}, "run_times": {"this_property": ["Our DFT code, r²SCAN+rVV10 single point with density of states (10 atoms, 5×5×5 k-mesh, 11×11×11 k-mesh for the density of states): 70 s on 16 vCPUs (Intel Xeon)."]}}